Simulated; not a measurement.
{"title": "Ordered monolayers of R–COOH (R = biphenyl-4-yl) on bare monoclinic ZrO₂(-111)", "method": "Plane-wave PAW DFT in VASP 6.6.1, at 0 K with no vibrations. rev-vdW-DF2 relaxed the structures, and r²SCAN+rVV10, optB88-vdW and BEEF-vdW are single points on those. The three vdW-DFs use VASP's recommended PAW datasets at 500 eV, and r²SCAN+rVV10 harder ones at 600 eV. The single points have real-space projectors, a dipole correction and on a metal a finer mesh of k-points than the relaxations. Smearing is Gaussian, of 0.15 eV on a metal and otherwise 0.03, and energies are extrapolated to none. At each density, rigid molecules with extended chains were packed from random starts, the learned potential PET-MAD-S with D3 relaxed and varied the best of those, and DFT relaxed the lowest few. The free molecule is the lowest of up to four conformers, with its chain extended. A second search on the potential began from the lowest arrangements of the heads and their protons that it had found with ethyl tails.", "known_errors": "This kind of calculation missed our marks against measured monolayers, each of which was compared at its measured density, or else at the one with the lowest energy per molecule. For 33 layers the change of work function was off by 0.5 to 0.6 eV (69 to 87%, by the functional), mostly too negative, which is about as poor as guessing one value. Only 8 of those were measured from a clean face, and there rev-vdW-DF2 was off by 0.4 eV (56%). The tilts of 22 were off by 23° (109%), mostly too large. The thicknesses of 13 were off by 18%, and the densities of 18 by 19%, both mostly too small. The energies are unchecked. A second, harder search of 55 random layers found a packing over 0.1 eV lower for 3 of them, by up to 0.3 eV (16%). It moved their changes of work function, which depend strongly on the packing, by about 0.14 eV (12%) on average, and by up to 1.6 eV. Finer k-points moved 16 layers' energies by at most 0.02 eV (0.3% on average). The layer is a perfect crystal with at most three molecules in its cell, on a flat face. So small a cell can space the heads unevenly, which overstates a layer's crowding. A real layer has disordered chains, domains and pinholes, and may rebuild the face, as thiolates do on Cu, Ag and Au by binding adatoms. The search started from the stated form of the head, with acidic protons free to move, so another form may be lower. No barrier to forming the layer, or to its falling apart, was calculated. The energies leave out the entropy that a gas loses on binding, and any solvent, so they don't by themselves say which density forms. ", "face": {"name": "bare monoclinic ZrO₂(-111)", "made": "The slab was cut from the bulk crystal, with 3 trilayers, of which the lowest is held. Its back is bare and relaxed. It keeps the lattice constants of r²SCAN+rVV10, and was relaxed again in each layer's own cell."}, "molecule": {"formula": "C₁₃H₁₀O₂", "smiles": "OC(=O)c1ccc(cc1)c1ccccc1", "R": "biphenyl-4-yl"}, "equation": "R–COOH → RCOO* + H*", "notation": "* marks what is on the face, and a negative energy is downhill from the clean face and the gas. The H* is on one of the face's anions. A tilt is from the face's normal, and the thickness runs from the clean face's highest atom to each molecule's highest, both other than H, and is averaged over the cell's molecules. The change of work function is that of the vacuum level over the face, against that under the slab. It leaves out band bending.", "layers": [{"molecules_per_nm²": 4.51, "area_per_molecule_Å²": 22.2, "molecules_in_the_cell": 2, "k_points": "3×3", "energy_of_the_equation_per_molecule_eV": {"rev-vdW-DF2": -2.55, "r²SCAN+rVV10": -2.78, "optB88-vdW": -2.94, "BEEF-vdW": -2.01}, "energy_per_area_in_rev-vdW-DF2_eV_per_nm²": -11.5, "change_of_work_function_eV": {"rev-vdW-DF2": -1.98, "r²SCAN+rVV10": -1.97, "optB88-vdW": -1.98, "BEEF-vdW": -1.87}, "tilt_of_each_tail_degrees": [13, 15], "thickness_Å": 10.2, "each_molecule's_bonds_to_the_face_Å": ["O–Zr 2.25", "O–Zr 2.17, O–Zr 2.26"], "packings_relaxed_with_the_potential": 445, "DFT's_other_packings_above_it_eV_per_molecule": [0.11, 0.16]}, {"molecules_per_nm²": 2.25, "area_per_molecule_Å²": 44.3, "molecules_in_the_cell": 1, "k_points": "3×3", "energy_of_the_equation_per_molecule_eV": {"rev-vdW-DF2": -2.85, "r²SCAN+rVV10": -3.13, "optB88-vdW": -3.21, "BEEF-vdW": -2.42}, "energy_per_area_in_rev-vdW-DF2_eV_per_nm²": -6.4, "change_of_work_function_eV": {"rev-vdW-DF2": -1.11, "r²SCAN+rVV10": -1.09, "optB88-vdW": -1.11, "BEEF-vdW": -1.04}, "tilt_of_each_tail_degrees": [58], "thickness_Å": 6.2, "each_molecule's_bonds_to_the_face_Å": ["O–Zr 2.21, O–Zr 2.24"], "packings_relaxed_with_the_potential": 202, "DFT's_other_packings_above_it_eV_per_molecule": [0.08, 0.08]}], "between_the_densities": {"molecules_per_nm²_with_the_lowest_energy_per_molecule": {"rev-vdW-DF2": 2.25, "r²SCAN+rVV10": 2.25, "optB88-vdW": 2.25, "BEEF-vdW": 2.25}, "one_density_is_within_0.05_eV_of_the_lowest_in_every_method": true, "energy_of_each_added_molecule_eV": {"from 2.25 to 4.51 per nm²": {"rev-vdW-DF2": -2.3, "r²SCAN+rVV10": -2.4, "optB88-vdW": -2.7, "BEEF-vdW": -1.6}}, "note": "An added molecule's energy is a small difference between two layers, which magnifies their errors several times."}, "structure_of_one_layer": {"molecules_per_nm²": 4.51, "cell_Å": [[6.32, 3.705, 0.0], [-5.65, 3.705, 0.0], [0.0, 0.0, 42.0]], "atoms_Å": ["O -3.97 3.23 1.00 held", "O 5.03 4.15 1.45 held", "O -1.21 4.24 1.54 held", "Zr -2.44 2.35 1.90 held", "O 2.58 4.36 1.93 held", "Zr 3.83 2.60 2.15 held", "Zr 0.66 3.83 2.43 held", "O 1.80 2.03 2.14 held", "Zr 0.59 0.35 2.43 held", "O 0.23 5.85 2.95 held", "O -0.56 2.26 3.15 held", "O -3.38 3.10 3.50 held", "O 3.77 2.96 4.14", "O 1.04 3.91 4.53", "O 0.24 0.30 4.75", "Zr -0.11 5.78 5.09", "O -1.40 4.17 5.24", "Zr -0.27 2.31 5.32", "Zr -3.36 3.56 5.51", "O -2.22 1.73 5.59", "Zr 2.82 3.85 5.78", "O 1.80 1.87 6.06", "O 1.66 5.68 6.31", "O 4.53 2.94 6.68", "O -0.25 2.72 7.38", "O -3.02 3.66 7.72", "O 2.45 3.73 7.91", "Zr 1.47 1.76 8.18", "O 0.21 0.16 8.42", "Zr 2.00 5.73 8.51", "Zr 4.55 3.35 8.73", "O 0.01 5.13 8.71", "Zr -1.27 3.54 9.02", "O -2.30 1.62 9.17", "O -2.44 5.45 9.47", "O 0.50 2.60 9.87", "O -1.56 3.53 11.25", "C -2.30 4.14 12.10", "O -3.04 5.15 11.80", "C -2.29 3.70 13.52", "C -3.14 4.33 14.44", "C -3.10 3.98 15.78", "C -2.20 3.00 16.25", "C -1.39 2.34 15.31", "C -1.43 2.69 13.96", "C -2.13 2.70 17.69", "C -1.97 1.39 18.17", "C -1.90 1.14 19.53", "C -1.98 2.18 20.45", "C -2.13 3.49 19.99", "C -2.20 3.75 18.62", "H -3.83 5.10 14.08", "H -3.77 4.45 16.50", "H -0.69 1.57 15.64", "H -0.78 2.19 13.23", "H -1.96 0.56 17.46", "H -1.81 0.10 19.88", "H -1.92 1.98 21.53", "H -2.18 4.32 20.70", "H -2.27 4.78 18.27", "O -0.39 6.88 10.86", "C 0.66 6.31 11.32", "O 1.71 6.04 10.63", "C 0.70 5.92 12.76", "C -0.22 6.46 13.68", "C -0.13 6.10 15.02", "C 0.83 5.19 15.47", "C 1.71 4.63 14.53", "C 1.66 5.00 13.19", "C 0.94 4.84 16.90", "C 0.82 5.82 17.91", "C 0.94 5.48 19.25", "C 1.15 4.15 19.63", "C 1.26 3.16 18.65", "C 1.18 3.51 17.30", "H -0.99 7.14 13.32", "H -0.86 6.51 15.73", "H 2.48 3.92 14.87", "H 2.37 4.58 12.47", "H 0.68 6.86 17.62", "H 0.89 6.26 20.01", "H 1.22 3.88 20.68", "H 1.40 2.12 18.93", "H 1.25 2.74 16.53", "H -2.73 5.42 10.56", "H 0.51 2.32 10.80"]}, "run_times": ["rev-vdW-DF2 relaxation of a molecule in VASP, with the learned potential PET-MAD-S choosing the steps, 2 runs (25 atoms): 323 to 347 s each on 32 vCPUs (AMD EPYC).", "single points of a molecule in VASP, in rev-vdW-DF2, optB88-vdW, BEEF-vdW (25 atoms): 504 s on 32 vCPUs (AMD EPYC).", "single points of a molecule in VASP, in r²SCAN+rVV10 (25 atoms): 459 s on 32 vCPUs (AMD EPYC).", "search over packings with the learned potential PET-MAD-S and D3, 6 runs (58 to 86 atoms): 557 to 857 s each on 32 vCPUs (AMD EPYC, Intel Xeon).", "rev-vdW-DF2 relaxation in VASP, with the learned potential PET-MAD-S choosing the steps, 6 runs (61 to 86 atoms): 485 to 1,925 s each on 32 vCPUs (AMD EPYC, Intel Xeon).", "rev-vdW-DF2 relaxation in VASP, with the learned potential PET-MAD-S choosing the steps, 3 runs (36 atoms): 517 to 986 s each on 16 vCPUs (AMD EPYC, Intel Xeon).", "single points in VASP, in rev-vdW-DF2, optB88-vdW, BEEF-vdW, 2 runs (61 to 86 atoms): 420 to 518 s each on 32 vCPUs (AMD EPYC).", "single points in VASP, in r²SCAN+rVV10, 3 runs (36 to 86 atoms): 638 to 1,125 s each on 32 vCPUs (AMD EPYC).", "single points in VASP, in rev-vdW-DF2, with spin, 2 runs (61 to 86 atoms): 393 to 426 s each on 32 vCPUs (AMD EPYC, Intel Xeon).", "single points in VASP, in rev-vdW-DF2, optB88-vdW, BEEF-vdW (36 atoms): 1,138 s on 16 vCPUs (AMD EPYC).", "search over packings with the learned potential PET-MAD-S and D3, 6 runs (47 to 61 atoms): 228 to 534 s each on 16 vCPUs (AMD EPYC)."]}